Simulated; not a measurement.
{"series": "Adsorption of oxidants on fluorinated α-Al₂O₃(1-102), with 8.2 terminal F and 8.2 bridging F per nm²", "what_changes": "the oxidant", "about": "These values are gathered from the members' own records, and the series may have further members that aren't given here. A pair of members is compared in the methods that have both. The methods disagree on it if two put it in opposite orders, each by more than any stated margin, and it's otherwise too close to tell if one is within that margin. Signs are counted likewise. A percentage is null where the mean size is within the margin. Agreement between methods doesn't show that they're right.", "quantities": [{"quantity": "adsorption energy, in eV", "methods_and_checks": ["Plane-wave PAW DFT, with one adsorbate in a periodic slab's cell. A learned potential proposed the poses, r²SCAN+rVV10 relaxed the best, and the other functionals took its lowest structure, which they relaxed again on metals and left as it was elsewhere, so another form may be lower in them. Each value is for the lowest structure found in which the adsorbate stays whole, counted from the clean slab and the free adsorbate, and is negative for binding. A member that reacted in every start, or in effect in its lowest structure, is missing. Reactions weren't searched for and no barrier was calculated, so a member with no remark on a lower product may be only metastable too. Members can also differ in their cell, as each one's coverage shows, and unlike surfaces in their slab's thickness and in how fully they're ended."], "members": [{"member": "H2O", "note": "0.8 per nm²; O bonded to the surface's Al at 1.85 Å, hydrogen-bonded, with 2 Al–O and 1 Al–F bonds of the slab opened; counted from a metastable form of the clean slab; its class is unchecked against measurements", "r²SCAN+rVV10": -1.96, "rev-vdW-DF2": -1.75, "RPBE-D3": -1.59, "HSE06-D3": -1.82, "ωB97M-V": -1.9}, {"member": "O2", "note": "0.8 per nm²; no bond to the surface; counted from a metastable form of the clean slab; its class is unchecked against measurements", "r²SCAN+rVV10": -0.14, "rev-vdW-DF2": -0.09, "RPBE-D3": -0.08, "HSE06-D3": -0.09, "ωB97M-V": -0.12}, {"member": "O3", "note": "0.8 per nm²; O bonded to the surface's Al at 1.95 Å, with 2 Al–O and 1 Al–F bonds of the slab opened; counted from a metastable form of the clean slab; its class is unchecked against measurements", "r²SCAN+rVV10": -1.03, "rev-vdW-DF2": -0.81, "RPBE-D3": -0.65, "HSE06-D3": -0.72, "ωB97M-V": -0.93}], "agreement": {"margin": 0.05, "all methods": {"on_each_member's_sign": {"agree": 3, "disagree": 0}, "on_each_pair's_order": {"agree": 3, "disagree": 0}}, "rev-vdW-DF2 against r²SCAN+rVV10": {"on_each_member's_sign": {"agree": 3, "disagree": 0}, "on_each_pair's_order": {"agree": 3, "disagree": 0}, "mean_difference": 0.16, "mean_absolute_difference_as_percent_of_the_mean_size": 15.3, "mean_absolute_difference_in_changes_between_members_as_percent_of_their_mean_size": 9.3}, "RPBE-D3 against r²SCAN+rVV10": {"on_each_member's_sign": {"agree": 3, "disagree": 0}, "on_each_pair's_order": {"agree": 3, "disagree": 0}, "mean_difference": 0.27, "mean_absolute_difference_as_percent_of_the_mean_size": 25.9, "mean_absolute_difference_in_changes_between_members_as_percent_of_their_mean_size": 17.6}, "HSE06-D3 against r²SCAN+rVV10": {"on_each_member's_sign": {"agree": 3, "disagree": 0}, "on_each_pair's_order": {"agree": 3, "disagree": 0}, "mean_difference": 0.167, "mean_absolute_difference_as_percent_of_the_mean_size": 16.0, "mean_absolute_difference_in_changes_between_members_as_percent_of_their_mean_size": 14.3}, "ωB97M-V against r²SCAN+rVV10": {"on_each_member's_sign": {"agree": 3, "disagree": 0}, "on_each_pair's_order": {"agree": 3, "disagree": 0}, "mean_difference": 0.06, "mean_absolute_difference_as_percent_of_the_mean_size": 5.8, "mean_absolute_difference_in_changes_between_members_as_percent_of_their_mean_size": 4.4}}}]}